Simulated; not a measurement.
{"series": "Selective deposition: each precursor on a layer of EtOH [ethanol] on amorphous TiO₂ with 4.1 OH per nm²", "what_changes": "the precursor", "about": "These values are gathered from the members' own records, and the series may have further members that aren't given here. A pair of members is compared in the methods that have both. The methods disagree on it if two put it in opposite orders, each by more than any stated margin, and it's otherwise too close to tell if one is within that margin. Signs are counted likewise. A percentage is null where the mean size is within the margin. Agreement between methods doesn't show that they're right.", "quantities": [{"quantity": "the whole precursor's adsorption energy on the full layer, in eV", "methods_and_checks": ["Plane-wave PAW DFT on slabs in the DFT code. Learned potentials proposed the structures, r²SCAN+rVV10 converged them, and any other method is a single point on those. Energies have no zero-point terms. Each member has the fastest of its searched reactions, by transition-state theory at 250 °C and 10 Pa, so the sort can change along the series. A product can fall back until its by-product leaves, or until a further step uses it up, which is assumed to take a second. An H atom that splits off an arriving molecule on a metal is assumed not to return. The layer is one packing in a small periodic cell, on an ideal slab, and a missing molecule repeats in every cell. A real layer has a range of gaps, and boundaries and dirt, and can spread aside to make room. A co-reactant can also change it, as by hydrolysing a silane's remaining ligands. So these numbers don't say whether a real film grows. No barrier in a layer has been checked against a measurement. Forty cases on layers were searched again, from another seed and with twice the effort. In r²SCAN+rVV10, 76 bound states moved by 0.06 eV on average (5% of the binding), and three were lower by 0.2 to 0.9 eV. 126 reactions' tops moved by 0.15 eV (13% of their mean distance from the gas's level): 12 were lower by 0.2 to 1.3 eV, and 14 higher by 0.2 to 1.0. So the fastest rate at 250 °C moved over a hundredfold on 17 of 75 faces. Both searches share their potentials and their rules for sites, and can miss the same path. These are calculated steps on ideal slabs, and no forecast of whether or where a film grows, even where the methods agree. A rule that we built on such steps called 22 of 50 published cases of selective deposition rightly (44%), where always saying “no selectivity” gets 25."], "members": [{"member": "Hf(NMe₂)₄ [tetrakis(dimethylamido)hafnium]", "r²SCAN+rVV10": -1.7, "rev-vdW-DF2": -1.34, "optB88-vdW": -1.81, "HSE06-D3(BJ)": -1.67}, {"member": "HfCl₄ [hafnium tetrachloride]", "r²SCAN+rVV10": -1.9, "rev-vdW-DF2": -1.52, "optB88-vdW": -1.8, "HSE06-D3(BJ)": -1.94, "ωB97M-V": -2.01}, {"member": "MoCl₅ [molybdenum pentachloride]", "r²SCAN+rVV10": -1.54, "rev-vdW-DF2": -1.28, "optB88-vdW": -1.53, "HSE06-D3(BJ)": -1.6}, {"member": "MoO₂Cl₂ [dichlorodioxomolybdenum]", "r²SCAN+rVV10": -1.1, "rev-vdW-DF2": -0.87, "optB88-vdW": -1.08, "HSE06-D3(BJ)": -1.09, "ωB97M-V": -1.0}, {"member": "Ru(EtCp)₂ [bis(ethylcyclopentadienyl)ruthenium]", "r²SCAN+rVV10": -0.75, "rev-vdW-DF2": -0.66, "optB88-vdW": -1.0, "HSE06-D3(BJ)": -0.86}, {"member": "Ru(tmm)(CO)₃ [tricarbonyl(trimethylenemethane)ruthenium]", "r²SCAN+rVV10": -0.7, "rev-vdW-DF2": -0.6, "optB88-vdW": -0.85, "HSE06-D3(BJ)": -0.77, "ωB97M-V": -0.75}], "agreement": {"margin": 0.1, "all methods": {"on_each_member's_sign": {"agree": 6, "disagree": 0}, "on_each_pair's_order": {"agree": 11, "disagree": 0, "too_close_to_tell": 4}}, "rev-vdW-DF2 against r²SCAN+rVV10": {"on_each_member's_sign": {"agree": 6, "disagree": 0}, "on_each_pair's_order": {"agree": 13, "disagree": 0, "too_close_to_tell": 2}, "mean_difference": 0.237, "mean_absolute_difference_as_percent_of_the_mean_size": 18.5, "mean_absolute_difference_in_changes_between_members_as_percent_of_their_mean_size": 24.3}, "optB88-vdW against r²SCAN+rVV10": {"on_each_member's_sign": {"agree": 6, "disagree": 0}, "on_each_pair's_order": {"agree": 12, "disagree": 0, "too_close_to_tell": 3}, "mean_difference": -0.0633, "mean_absolute_difference_as_percent_of_the_mean_size": 8.3, "mean_absolute_difference_in_changes_between_members_as_percent_of_their_mean_size": 25.6}, "HSE06-D3(BJ) against r²SCAN+rVV10": {"on_each_member's_sign": {"agree": 6, "disagree": 0}, "on_each_pair's_order": {"agree": 13, "disagree": 0, "too_close_to_tell": 2}, "mean_difference": -0.04, "mean_absolute_difference_as_percent_of_the_mean_size": 4.2, "mean_absolute_difference_in_changes_between_members_as_percent_of_their_mean_size": 10.3}, "ωB97M-V against r²SCAN+rVV10": {"on_each_member's_sign": {"agree": 3, "disagree": 0}, "on_each_pair's_order": {"agree": 3, "disagree": 0}, "mean_difference": -0.02, "mean_absolute_difference_as_percent_of_the_mean_size": 7.0, "mean_absolute_difference_in_changes_between_members_as_percent_of_their_mean_size": 17.5}}}, {"quantity": "the energy of the fastest reaction's top on the full layer, from the reactants, in eV"}, {"quantity": "the whole precursor's adsorption energy on the layer with one molecule missing, in eV", "methods_and_checks": ["Plane-wave PAW DFT on slabs in the DFT code. Learned potentials proposed the structures, r²SCAN+rVV10 converged them, and any other method is a single point on those. Energies have no zero-point terms. Each member has the fastest of its searched reactions, by transition-state theory at 250 °C and 10 Pa, so the sort can change along the series. A product can fall back until its by-product leaves, or until a further step uses it up, which is assumed to take a second. An H atom that splits off an arriving molecule on a metal is assumed not to return. The layer is one packing in a small periodic cell, on an ideal slab, and a missing molecule repeats in every cell. A real layer has a range of gaps, and boundaries and dirt, and can spread aside to make room. A co-reactant can also change it, as by hydrolysing a silane's remaining ligands. So these numbers don't say whether a real film grows. No barrier in a layer has been checked against a measurement. Forty cases on layers were searched again, from another seed and with twice the effort. In r²SCAN+rVV10, 76 bound states moved by 0.06 eV on average (5% of the binding), and three were lower by 0.2 to 0.9 eV. 126 reactions' tops moved by 0.15 eV (13% of their mean distance from the gas's level): 12 were lower by 0.2 to 1.3 eV, and 14 higher by 0.2 to 1.0. So the fastest rate at 250 °C moved over a hundredfold on 17 of 75 faces. Both searches share their potentials and their rules for sites, and can miss the same path. These are calculated steps on ideal slabs, and no forecast of whether or where a film grows, even where the methods agree. A rule that we built on such steps called 22 of 50 published cases of selective deposition rightly (44%), where always saying “no selectivity” gets 25."], "members": [{"member": "Hf(NMe₂)₄ [tetrakis(dimethylamido)hafnium]", "r²SCAN+rVV10": -1.78, "rev-vdW-DF2": -1.35, "optB88-vdW": -1.86, "HSE06-D3(BJ)": -1.75}, {"member": "HfCl₄ [hafnium tetrachloride]", "r²SCAN+rVV10": -2.1, "rev-vdW-DF2": -1.73, "optB88-vdW": -1.98, "HSE06-D3(BJ)": -2.14, "ωB97M-V": -2.21}, {"member": "MoCl₅ [molybdenum pentachloride]", "r²SCAN+rVV10": -1.53, "rev-vdW-DF2": -1.3, "optB88-vdW": -1.52, "HSE06-D3(BJ)": -1.57}, {"member": "MoO₂Cl₂ [dichlorodioxomolybdenum]", "r²SCAN+rVV10": -1.5, "rev-vdW-DF2": -1.2, "optB88-vdW": -1.41, "HSE06-D3(BJ)": -1.52, "ωB97M-V": -1.36}, {"member": "Ru(EtCp)₂ [bis(ethylcyclopentadienyl)ruthenium]", "r²SCAN+rVV10": -0.79, "rev-vdW-DF2": -0.68, "optB88-vdW": -1.01, "HSE06-D3(BJ)": -0.94}, {"member": "Ru(tmm)(CO)₃ [tricarbonyl(trimethylenemethane)ruthenium]", "r²SCAN+rVV10": -0.63, "rev-vdW-DF2": -0.52, "optB88-vdW": -0.81, "HSE06-D3(BJ)": -0.75, "ωB97M-V": -0.71}], "agreement": {"margin": 0.1, "all methods": {"on_each_member's_sign": {"agree": 6, "disagree": 0}, "on_each_pair's_order": {"agree": 13, "disagree": 0, "too_close_to_tell": 2}}, "rev-vdW-DF2 against r²SCAN+rVV10": {"on_each_member's_sign": {"agree": 6, "disagree": 0}, "on_each_pair's_order": {"agree": 13, "disagree": 0, "too_close_to_tell": 2}, "mean_difference": 0.258, "mean_absolute_difference_as_percent_of_the_mean_size": 18.6, "mean_absolute_difference_in_changes_between_members_as_percent_of_their_mean_size": 23.7}, "optB88-vdW against r²SCAN+rVV10": {"on_each_member's_sign": {"agree": 6, "disagree": 0}, "on_each_pair's_order": {"agree": 14, "disagree": 0, "too_close_to_tell": 1}, "mean_difference": -0.0433, "mean_absolute_difference_as_percent_of_the_mean_size": 8.4, "mean_absolute_difference_in_changes_between_members_as_percent_of_their_mean_size": 25.1}, "HSE06-D3(BJ) against r²SCAN+rVV10": {"on_each_member's_sign": {"agree": 6, "disagree": 0}, "on_each_pair's_order": {"agree": 14, "disagree": 0, "too_close_to_tell": 1}, "mean_difference": -0.0567, "mean_absolute_difference_as_percent_of_the_mean_size": 4.8, "mean_absolute_difference_in_changes_between_members_as_percent_of_their_mean_size": 11.6}, "ωB97M-V against r²SCAN+rVV10": {"on_each_member's_sign": {"agree": 3, "disagree": 0}, "on_each_pair's_order": {"agree": 3, "disagree": 0}, "mean_difference": -0.0167, "mean_absolute_difference_as_percent_of_the_mean_size": 7.8, "mean_absolute_difference_in_changes_between_members_as_percent_of_their_mean_size": 17.0}}}, {"quantity": "the energy of the fastest reaction's top on the layer with one molecule missing, from the reactants, in eV"}]}